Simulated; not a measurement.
{"formula": "Na5AgSi2S7", "space_group": "C2/c", "property": "Bader charges", "method": {"name": "r²SCAN, with Bader's analysis of the density", "program": "our DFT code", "known_error": "In our tests on over 100 crystals, our DFT code's and VASP's mean charges of an element differed by 0.01 e in the median, and by about 0.3 e at most, in perchlorates, where our DFT code's match a calculation with all the electrons."}, "notes": ["Sites are numbered by element in the order of the structure's list, and are given only where an element's atoms differ by 0.05 e or more.", "A Bader charge is not an oxidation state: in a salt it's usually smaller, and in an alloy it also counts how the atoms share the space.", "Our own script averages the atoms' charges, and gives any maximum of the density on a bond between two like atoms of a non-metal or metalloid to those atoms.", "The remaining notes are on the crystal's structure and ground state.", "r²SCAN puts Cu's and Ag's filled d levels too high, so such a compound's gap is typically 0.6 to 1.1 eV too narrow, and can close."], "structure": {"cell": {"a": 9.081, "b": 10.108, "c": 14.634, "beta": 103.98}, "sites": [["Na", "4a", 0, 0, 0], ["Na", "8f", 0.1213, 0.3546, 0.0828], ["Na", "8f", 0.2467, 0.2213, 0.3604], ["Ag", "4e", 0, 0.9135, 0.25], ["Si", "8f", 0.1581, 0.4249, 0.8589], ["S", "4e", 0, 0.4621, 0.25], ["S", "8f", 0.066, 0.2446, 0.8923], ["S", "8f", 0.1388, 0.1091, 0.1841], ["S", "8f", 0.1937, 0.4362, 0.4704]], "relaxed_in": "r²SCAN", "starting_structure": "a guess, made by putting other elements into another crystal's structure, and relaxing or resizing it with learned potentials"}, "values": {"mean_charges_e": {"Na": 0.87, "Ag": 0.38, "Si": 2.68, "S": -1.44}, "charges_of_unlike_sites_e": {"S1": -1.47, "S2": -1.39, "S3": -1.41, "S4": -1.51}, "mean_basin_volumes_Å3": {"Na": 9.9, "Ag": 24.8, "Si": 5.8, "S": 34.3}}, "ground_state": {"method": "r²SCAN", "program": "our DFT code", "energy_above_hull_meV_per_atom": 0, "magnetic_order": "none"}, "run_times": {"this_property": ["Our DFT code, r²SCAN single point with Bader charges (30 atoms, 72 k-points): 18 s on 16 vCPUs (Intel Xeon)."]}}